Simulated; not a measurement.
{"reaction": "Sc(Me-amd)Cp2 + HCl → ScCp2Cl + HMe-amd", "what": "Protolysis in the gas: the Cl of HCl takes the place of Me-amd on Sc, and that leaves with its H.", "abbreviations": {"HMe-amd": "N,N'-dimethylacetamidine, C4H10N2", "Me-amd": "N,N'-dimethylacetamidinate, C4H9N2", "Cp": "cyclopentadienyl, C5H5"}, "about": "One reaction of two uncharged molecules in the gas. The first is a precursor for atomic layer or chemical vapour deposition, a fragment of one or the product of its earlier exchanges, and the other a co-reactant, etchant, by-product or radical that it may meet. Such reactions run where doses overlap, and are only analogues of those on a surface. The reaction was listed by rule, so the same pair may react faster in another way, and its molecules may never have been made. Each is taken as a monomer, though some, such as BH3 and many of Al's, dimerise. Formulas show which atoms are joined, and no multiple bonds.", "method": {"program": "PySCF 2.15.1, in Gaussian basis sets with density fitting. Elements beyond Kr have scalar-relativistic core potentials, and lighter ones no relativity.", "search": "The learned potential OrbMol-v2 searched each molecule's shapes, conformers and spins. It sought the path from random guesses with the bonds half made, and by drawing the free molecules together, and followed each saddle down on both sides. Isomers of one complex are taken to interconvert freely.", "structures": "The lowest few forms of each molecule and the lowest path's saddles were relaxed in ωB97X-D3(BJ), in def2-TZVP with def2-SVP on C and H. So were that path's intermediates, and the reactants' complex and the deepest one where the potential binds them by over 34 kJ/mol, in one whole spin. That functional also gave the harmonic vibrations (by finite differences), the dipoles, the Mayer bond orders and the Hirshfeld charges, whose free atoms are spherical, spin-restricted Hartree–Fock ones.", "energies": "Single points on those structures in def2-TZVPD, with no counterpoise correction. ωB97M-V is the main method, and each molecule has the spin that is lowest in it. Open shells are unrestricted, and so is a singlet saddle, pair's complex or molecule with a partly filled d shell, where ωB97X-D3(BJ) finds that lower. Those states were tested for stability only in that functional, from which the others start. The d⁰ molecules of Cr, Ru and Os were tested too, unless a doubt says otherwise, but are taken as open shells only where all four functionals prefer that by 8 kJ/mol or more, since exact exchange favours it. Other singlet molecules are restricted and untested. r²SCAN has no exact exchange, and usually puts barriers too low. Spin–orbit coupling is left out, but for the levels of free O, OH and halogen atoms, which are from separate first-order PBE0 runs in our DFT code.", "thermal_terms": "Ideal gases at 1 bar, of rigid rotors with unscaled harmonic vibrations, each in one conformer. The entropy of modes under about 100 cm⁻¹ is damped by Grimme's formula. All the methods share these terms.", "rates": "Transition-state theory from the free reactants over each saddle, with Eckart's tunnelling. That is in series with their meeting, as hard spheres 5 Å across, and with the products' parting, by detailed balance with such a meeting (or for a single product, with its falling apart at kT/h). They're forward rates, in the limit of high pressure, with any complex in a steady state. An error of 10 kJ/mol changes one eightfold at 300 °C. The shared entropies' error can be tenfold too, and isn't in the spread."}, "known_errors": ["Against measurements on small molecules, ωB97M-V missed three of our five marks. Its reaction enthalpies are off by 7 kJ/mol on average (8%) in 27 cases with no transition metal, which passed, and by 20 (24%) in 14 with one, which missed. Its 16 rates of abstraction are off threefold on average, which passed. Its 12 other rates are off twentyfold, and their changes between like cases by 106%, which missed. The worst are its only two of transition metals: Ti(NMe2)4 with NH3 is ten million times too slow, for no known reason, and Fe(CO)4 with H2, which changes spin, 20,000 times too fast. Its 20 activation energies are off by 7 kJ/mol (42%), which missed. In that order CCSD(T), which lacks that Ti case, is off by 6%, 16%, elevenfold, eightfold and 21%. Four more cases have no calculated rate. Nearly all the rates are of silanes and germanes, and none is of Mo, W, Ru, Rh or Ir, nor of an exchange between centres, a silylation, an addition to an oxo or a transfer of O.", "In 47 random cases with a rate, most of them small, a separate search from other random starts gave one over ten times higher in 1 (2%), by 300,000 times, and over ten times lower in 2.", "DFT refines only the potential's lowest saddle for a stage, unless that fails. "], "molecules": {"Sc(Me-amd)Cp2": {"spin": "singlet", "reacting_bonds": ["Sc–N 2.18 Å, order 0.58; summed over that group's 2 donor atoms, 1.16"], "charges_e": ["Sc +0.42"], "dipole_D": 2.59, "symmetry_number": 1}, "HCl": {"spin": "singlet", "reacting_bonds": ["H–Cl 1.28 Å, order 0.99"], "dipole_D": 1.26, "symmetry_number": 1}, "ScCp2Cl": {"spin": "singlet", "reacting_bonds": ["Sc–Cl 2.37 Å, order 1.00"], "charges_e": ["Sc +0.44"], "dipole_D": 3.62, "symmetry_number": 1}, "HMe-amd": {"spin": "singlet", "reacting_bonds": ["H–N 1.00 Å, order 0.97"], "dipole_D": 2.53, "symmetry_number": 1}}, "reaction_enthalpy_at_298_K_kJ_mol": {"ωB97M-V": -17.1, "PW6B95-D3(BJ)": -20.1, "PBE0-D3(BJ)": -20.8, "r²SCAN-D4": -18.1, "range": "3.7 kJ/mol, 19% of their mean size", "signs": "agree"}, "of_which_zero_point_kJ_mol": 15.5, "reaction_entropy_at_298_K_J_mol_K": 42.4, "ωB97M-V_reaction_free_energy_at_1_bar_kJ_mol": {"100 °C": -33.9, "200 °C": -39.3, "300 °C": -44.8, "400 °C": -50.2}, "paths": [{"whole_spin": "singlet", "tries": 396, "path": "The lowest found. A lower one may exist.", "stages": [{"saddle_between": "the reactants' complex and an intermediate that of the reacting bonds has only the old Sc–N and the new H–N, by descents on the potential, whose saddle is like this one", "imaginary_mode_cm-1": "278i", "enthalpy_over_the_free_reactants_at_298_K_kJ_mol": {"ωB97M-V": -38.1, "PW6B95-D3(BJ)": -36.1, "PBE0-D3(BJ)": -45.9, "r²SCAN-D4": -48.3, "range": "12.2 kJ/mol, 29% of their mean size", "signs": "agree"}, "of_which_zero_point_kJ_mol": 5.4, "entropy_at_298_K_J_mol_K": -173.3, "parting": ["Sc–N 2.22 Å, order 0.52; summed over that group's 2 donor atoms, 0.97", "H–Cl 1.43 Å, order 0.74"], "forming": ["Sc–Cl 4.35 Å, order 0.03", "H–N 1.45 Å, order 0.20"], "charge_on_the_first_reactants_atoms_e": 0.21, "structure_Å": "Sc 0.00 0.00 0.00; C -1.32 1.41 -2.80; H -1.89 2.21 -2.30; H -1.85 1.13 -3.73; H -0.35 1.82 -3.10; N -1.09 0.25 -1.94; C -2.17 -0.42 -1.43; C -3.51 -0.36 -2.11; H -3.89 0.67 -2.10; H -4.25 -1.01 -1.62; H -3.39 -0.67 -3.16; N -1.88 -1.11 -0.37; C -2.83 -1.97 0.30; H -2.32 -2.50 1.12; H -3.67 -1.41 0.74; H -3.24 -2.74 -0.38; C 2.41 -0.34 -0.25; H 3.07 0.53 -0.32; C 1.80 -1.01 -1.34; H 1.88 -0.74 -2.40; C 1.03 -2.08 -0.83; H 0.42 -2.75 -1.42; C 1.18 -2.07 0.59; H 0.70 -2.77 1.28; C 2.04 -1.01 0.94; H 2.35 -0.74 1.95; C 0.73 1.89 1.41; H 1.80 2.07 1.52; C -0.07 1.05 2.23; H 0.28 0.48 3.09; C -1.39 1.10 1.74; H -2.25 0.56 2.15; C -1.41 1.96 0.61; H -2.29 2.19 0.00; C -0.10 2.44 0.40; H 0.22 3.12 -0.39; Cl -0.39 -1.59 -4.03; H -0.63 -0.71 -2.92"}, {"saddle_between": "an intermediate that of the reacting bonds has only the old Sc–N and the new H–N and the products' complex, by descents on the potential, whose saddle is like this one", "imaginary_mode_cm-1": "64i", "enthalpy_over_the_free_reactants_at_298_K_kJ_mol": {"ωB97M-V": -17.1, "PW6B95-D3(BJ)": -15.2, "PBE0-D3(BJ)": -18.4, "r²SCAN-D4": -16.9, "range": "3.2 kJ/mol, 19% of their mean size", "signs": "agree"}, "of_which_zero_point_kJ_mol": 19.2, "entropy_at_298_K_J_mol_K": -186.1, "parting": ["Sc–N 2.29 Å, order 0.43; summed over that group's 2 donor atoms, 0.83", "H–Cl 1.91 Å, order 0.34"], "forming": ["Sc–Cl 3.71 Å, order 0.17", "H–N 1.07 Å, order 0.71"], "charge_on_the_first_reactants_atoms_e": 0.43, "structure_Å": "Sc 0.00 0.00 0.00; C -3.44 0.33 -0.65; H -4.40 -0.20 -0.55; H -3.26 0.48 -1.72; H -3.50 1.31 -0.14; N -2.31 -0.46 -0.13; C -2.36 -0.81 1.23; C -3.66 -1.21 1.88; H -4.28 -0.33 2.05; H -3.49 -1.71 2.84; H -4.21 -1.89 1.21; N -1.23 -0.69 1.80; C -1.00 -1.02 3.20; H -1.17 -2.09 3.40; H -1.67 -0.44 3.86; H 0.04 -0.78 3.46; C -0.70 2.23 -0.78; H -1.48 2.28 -1.54; C 0.69 2.10 -1.03; H 1.16 2.07 -2.01; C 1.36 2.03 0.22; H 2.43 1.94 0.37; C 0.38 2.10 1.24; H 0.57 2.05 2.31; C -0.89 2.22 0.62; H -1.84 2.28 1.15; C 2.18 -0.77 -0.81; H 2.84 -0.06 -1.30; C 1.19 -1.55 -1.45; H 0.91 -1.54 -2.51; C 0.54 -2.34 -0.46; H -0.28 -3.03 -0.66; C 1.15 -2.05 0.78; H 0.89 -2.50 1.74; C 2.14 -1.06 0.58; H 2.78 -0.62 1.35; Cl -1.89 -1.74 -2.67; H -2.18 -1.24 -0.85"}], "lowest_complexes_found": [{"what": "the products' complex", "enthalpy_over_the_free_reactants_at_298_K_kJ_mol": {"ωB97M-V": -135.9, "PW6B95-D3(BJ)": -139.0, "PBE0-D3(BJ)": -138.5, "r²SCAN-D4": -136.1, "range": "3.1 kJ/mol, 2% of their mean size", "signs": "agree"}, "entropy_at_298_K_J_mol_K": -170.3, "parting": ["Sc–N 2.31 Å, order 0.41", "H–Cl 2.10 Å, order 0.17"], "forming": ["Sc–Cl 2.47 Å, order 0.83", "H–N 1.02 Å, order 0.90"], "charge_on_the_first_reactants_atoms_e": 0.2}, {"what": "an intermediate that of the reacting bonds has only the old Sc–N and the new H–N", "enthalpy_over_the_free_reactants_at_298_K_kJ_mol": {"ωB97M-V": -38.4, "PW6B95-D3(BJ)": -33.4, "PBE0-D3(BJ)": -39.8, "r²SCAN-D4": -36.9, "range": "6.4 kJ/mol, 17% of their mean size", "signs": "agree"}, "entropy_at_298_K_J_mol_K": -166.6, "parting": ["Sc–N 2.25 Å, order 0.47; summed over that group's 2 donor atoms, 0.91", "H–Cl 1.84 Å, order 0.41"], "forming": ["Sc–Cl 4.43 Å, order 0.05", "H–N 1.10 Å, order 0.67"], "charge_on_the_first_reactants_atoms_e": 0.45}, {"what": "the reactants' complex", "enthalpy_over_the_free_reactants_at_298_K_kJ_mol": {"ωB97M-V": -33.7, "PW6B95-D3(BJ)": -31.8, "PBE0-D3(BJ)": -39.0, "r²SCAN-D4": -40.5, "range": "8.7 kJ/mol, 24% of their mean size", "signs": "agree"}, "entropy_at_298_K_J_mol_K": -160.7, "parting": ["Sc–N 2.20 Å, order 0.54; summed over that group's 2 donor atoms, 1.00", "H–Cl 1.36 Å, order 0.83"], "forming": ["Sc–Cl 4.44 Å, order 0.03", "H–N 1.65 Å, order 0.10"], "charge_on_the_first_reactants_atoms_e": 0.12}]}], "rates": {"°C": [100, 200, 300, 400], "log10_rate_constant_cm3_per_molecule_and_s": {"ωB97M-V": [-13.7, -13.9, -14.1, -14.2], "PW6B95-D3(BJ)": [-13.9, -14.1, -14.3, -14.3], "PBE0-D3(BJ)": [-13.5, -13.8, -14.0, -14.1], "r²SCAN-D4": [-13.7, -14.0, -14.1, -14.2], "range": [0.4, 0.3, 0.3, 0.2]}, "ωB97M-V_log10_chance_per_collision": [-4.3, -4.6, -4.8, -4.9], "ωB97M-V_limited_at_300_°C_by": "a saddle", "ωB97M-V_tunnelling_factor_at_the_highest_saddle": [1.0, 1.0, 1.0, 1.0]}, "doubts": ["Some of these results are doubtful; see the notes after them."], "notes_on_the_results": {"doubts": ["Its highest saddle lies below the free reactants in electronic energy, where transition-state theory overstates the rate. No barrier was sought on the way into the complex before it."]}, "run_times": ["search over shapes, conformers and spins, with the learned potential OrbMol-v2 (36 atoms): 373 s on 16 vCPUs (AMD EPYC).", "ωB97X-D3(BJ) relaxations and vibrations, and single points in four functionals, in PySCF (36 atoms): 10,709 s on 16 vCPUs (AMD EPYC).", "search over shapes, conformers and spins, with the learned potential OrbMol-v2, 3 runs (2 to 22 atoms): 10 to 123 s each on 4 vCPUs (AMD EPYC).", "ωB97X-D3(BJ) relaxations and vibrations, and single points in four functionals, in PySCF (2 atoms): 8 s on 4 vCPUs (AMD EPYC).", "ωB97X-D3(BJ) relaxations and vibrations, and single points in four functionals, in PySCF, 2 runs (16 to 22 atoms): 518 to 3,565 s each on 8 vCPUs (AMD EPYC, Intel Xeon).", "search for a reaction's path, with the learned potential OrbMol-v2, 2 runs (38 atoms): 4,002 to 6,761 s each on 16 vCPUs (AMD EPYC).", "ωB97X-D3(BJ) saddle search and vibrations, and single points in four functionals, in PySCF, 2 runs (38 atoms): 7,997 to 9,503 s each on 32 vCPUs (AMD EPYC, Intel Xeon).", "ωB97X-D3(BJ) relaxation of a complex, its vibrations, and single points in four functionals, in PySCF, 3 runs (38 atoms): 6,323 to 8,636 s each on 32 vCPUs (AMD EPYC, Intel Xeon)."]}